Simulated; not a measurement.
{"capacitor": "A film of wurtzite Al₀.₆₇Sc₀.₃₃N (0001), 8 cation planes thick, at the polar bulk's lattice, between Ti-ended TiN(111) electrodes, polarised upwards, with one N moved from the film's outermost layer into the electrode at the top face", "model": "It's a periodic stack at 0 K, which starts as one domain with abrupt, coherent interfaces, though the search may move their outermost anions. One slab of the electrode joins the film's top to the next image's bottom, which shorts the capacitor. The cell's area is 55.3 Å², each plane has 6 of the film's cations, and the electrodes are strained onto it. The alloy is one ordered arrangement, with the same composition in every layer, and its rarer cations in zigzag chains of neighbours across the film, so its gap can differ from a random alloy's. Unless a change is named, the film starts stoichiometric, in whole bilayers. Polarisation is counted from the flat, layered form's, so it points to the metal-polar face.", "method": "Plane-wave PAW DFT in VASP 6.6.1 at 520 eV, with 3 irreducible k-points, Gaussian smearing of 0.15 eV and no spin. For each face the learned potential PET-MAD proposed structures, from a basin-hopping search of the registry and the outermost atoms' places, at one orientation of the electrode. Where it found several low ones, they were ranked by three DFT steps each, in a film of 6 cation planes whose middle was held as in the bulk. The whole stack's atoms and its third cell vector were then relaxed in r²SCAN+rVV10, with PET-MAD proposing the steps. Every other method is a single point on that structure. In that relaxed stack PET-MAD tried 6 anions to take and 24 places for the atom. After three DFT steps its best starts had 0.00 eV, -0.06 eV (where the defect left its sort of site) and -0.06 eV (where the defect left its sort of site) over the one that was relaxed in r²SCAN+rVV10, as a neutral cell. The defect repeats every 55 Å² (1.8×10¹⁴ cm⁻²), with its nearest image 5.6 Å away. A defect can trade electrons with the electrodes, and a charged one is then a sheet of charge, which can cost more than a dilute one would. No atom enters or leaves the cell. Where atoms took each other's sites, the defect is given where it ended. The emptied site is carried with the cation planes beside it. The bands' shifts are those of the electrostatic potential at the cations. A barrier is the distance from the Fermi level to the film's band edge, extrapolated to its outermost cations along the straight line of the electrostatic potential at its middle's atoms, whose slope is the field. In a polar (001) fluorite that line is fitted with a tail from each face, which falls to 31% a plane, so its field is the one that the middle would have without the faces' distortions. r²SCAN+rVV10's edges are those of a crystal that repeats the film's middle, on a Γ-centred mesh and without spin–orbit coupling. A layer's offset is null where it lacks a fifth or more of the bulk's anions.", "known_errors": "These energies have no measured values to be checked against. Faces of nearly the same energy can have very different barriers, and the search can miss a lower one. Between HfO₂, Hf₀.₅Zr₀.₅O₂ and ZrO₂ on one electrode, beyond the usual shift between those films, 30% of the barriers differed by over 0.25 eV (14% of their mean), and the worst by 2.5 eV, which can reverse the change on switching. So such a difference may come from the face that was found, and not from the film or electrode.", "numerical_checks": "The relaxation took 5 DFT points, and left a largest force of 0.017 eV/Å. A single point with spin kept some moments, but changed the energy by under 0.005 eV a cell, which is too little to tell whether the stack is magnetic.", "doubts": ["The electrode is strained by up to 5.6%."], "the_film's_bulk": {"lattice": "stress-free", "atoms_in_its_cell": 12, "that_cell's_r²SCAN+rVV10_edges_A": [5.636, 5.657, 4.96], "angles_deg": [90.0, 90.0, 119.9], "gaps_eV": {"r²SCAN+rVV10": 3.28, "PBEsol": 2.8, "LDA": 2.75, "RPBE": 2.94, "TASK": 3.93, "HSE06": 4.2}, "the_polar_phase's_r²SCAN+rVV10_polarisation_across_the_film_uC_per_cm2": 106.3, "its_PBEsol_optical_permittivity": 5.7}, "the_electrodes": {"crystal": "rock-salt TiN", "face": "Ti-ended TiN(111)", "r²SCAN+rVV10_bulk_a_b_c_A": [4.222, 4.222, 4.222], "principal_strains_to_fit_the_film_percent": [-5.1, -5.6], "atomic_planes": 7, "atoms_in_its_first_plane": {"Ti": 8}}, "energy_to_make_it_eV": {"r²SCAN+rVV10": 8.46, "PBEsol": 7.99, "LDA": 8.18, "RPBE": 7.73, "the_methods_agree_in_sign": "yes", "PBEsol_on_a_finer_k-mesh": 8.02}, "without_the_defect": {"outcome": "It stays polar, with 106% of the bulk's polarisation across its middle.", "r²SCAN+rVV10_barriers_at_the_bottom_and_top_eV": {"for_electrons": [0.73, 1.78], "for_holes": [2.67, 1.62]}, "r²SCAN+rVV10_upward_field_MV_per_cm": 6.0}, "r²SCAN+rVV10_surroundings": {"the_emptied_site": {"height_above_the_bottom_cation_plane_A": 16.92, "its_nearest_atoms_before_A": "Al 1.89; Al 1.89; Sc 2.09; Sc 2.16", "and_after_A": "Al 1.97; Al 1.99; Sc 2.22; Sc 2.29"}, "the_moved_or_added_atom": {"height_above_the_bottom_cation_plane_A": 23.23, "its_nearest_atoms_A": "N 1.30; Ti 1.90; Ti 1.90; Ti 1.90; N 2.61; N 2.62; N 2.62; Ti 2.72", "Bader_charge_e": -0.99, "depth_past_the_electrode's_first_plane_of_metal_A": 3.17}, "electrons_that_the_electrode's_own_atoms_gain_at_the_bottom_and_top_by_Bader": [-0.39, -0.73], "cation_planes_from_the_bottom": {"height_A": [0.0, 2.46, 4.94, 7.44, 9.93, 12.43, 14.9, 17.5], "cations'_offset_above_their_layer's_anions_A": [0.62, 0.51, 0.52, 0.52, 0.53, 0.52, 0.51, 0.62], "that_offset_in_the_bulk_A": [0.5, 0.5, 0.5, 0.5, 0.5, 0.5, 0.5, 0.5], "states_at_the_Fermi_level_per_eV_and_cation": [0.066, 0.0083, 0.00096, 0.00013, 0.00022, 0.0007, 0.008, 0.023], "cations'_mean_Bader_charge_e": [2.15, 2.23, 2.23, 2.23, 2.23, 2.23, 2.21, 1.39], "that_offset_without_the_defect_A": [0.63, 0.53, 0.53, 0.54, 0.54, 0.54, 0.53, 0.56], "the_defect's_shift_of_the_bands_against_the_Fermi_level_eV": [0.0, -0.06, -0.12, -0.21, -0.3, -0.37, -0.43, -0.39]}}, "r²SCAN+rVV10_structure": {"formula": "Sc16N72Al32Ti32", "cell_A": [[5.636, 0.0, 0.0], [0.0, 9.81, 0.0], [0.136, -4.894, 30.163]], "only_these_atoms_are_printed": "those within 4.5 Å of the defect", "the_emptied_site_x_y_z_A": [2.61, 4.92, 16.92], "atoms_x_y_z_A": "N 1.77 6.71 14.31; N 1.77 3.14 14.32; N 4.83 4.92 14.51; Sc 2.75 4.92 14.70; Al 0.00 6.60 14.96; Al 2.83 8.13 14.96; Al 0.00 3.24 14.97; Al 2.83 1.72 14.97; N 2.91 7.97 16.83; N 0.10 3.13 16.84; N 2.91 1.87 16.84; N 0.10 6.70 16.84; Al 4.69 8.16 17.47; Al 4.68 1.68 17.49; Sc 4.83 4.92 17.49; Al 1.84 6.61 17.58; Al 1.84 3.22 17.59; Ti 4.72 0.01 19.93; Ti 1.90 4.92 20.00; Ti 3.28 7.35 20.02; Ti 0.44 7.31 20.03; Ti 3.29 2.48 20.04; Ti 0.44 2.51 20.06; Ti 1.88 0.01 20.14; Ti 4.69 4.92 20.25; N 4.69 8.14 21.18; N 3.32 0.84 21.21; N 1.86 8.15 21.21; N 0.44 0.85 21.22; N 1.87 3.34 21.26; Ti 3.34 8.96 22.38; Ti 0.40 8.97 22.38; Ti 1.88 1.73 22.41; Ti 1.87 6.58 22.57; Ti 0.47 4.11 22.58; Ti 3.27 4.12 22.58; Ti 4.69 6.55 22.59; Ti 4.69 1.62 22.59; N 1.87 0.01 23.23; N 4.69 0.01 23.86; N 0.48 2.43 23.88; N 0.47 7.42 23.88; N 3.26 2.43 23.88; N 3.26 7.41 23.89; N 1.87 0.03 24.53; Ti 4.69 8.23 25.17; Ti 1.87 3.26 25.18; Ti 1.86 8.13 25.36; Ti 0.39 0.86 25.38; Ti 3.34 0.87 25.39; N 1.86 1.68 26.52; N 3.29 9.03 26.54; N 0.43 8.99 26.55; Ti 1.86 0.03 27.71"}, "run_times": ["r²SCAN+rVV10 relaxation of the film's bulk crystal in VASP (12 atoms): 1,844 s on 32 vCPUs (AMD EPYC).", "r²SCAN+rVV10, PBEsol, LDA, RPBE, TASK band edges of the film's bulk crystal in VASP (12 atoms): 82 s on 32 vCPUs (Intel Xeon).", "HSE06 band edges of the film's bulk crystal in VASP (12 atoms): 927 s on 32 vCPUs (AMD EPYC).", "r²SCAN+rVV10 Berry phases and PBEsol optical permittivity of the film's bulk crystal in VASP (12 atoms): 672 s on 32 vCPUs (AMD EPYC).", "r²SCAN+rVV10 relaxation of an electrode's bulk crystal in VASP (8 atoms): 752 s on 16 vCPUs (AMD EPYC).", "search for an interface's structure with the learned potential PET-MAD, 2 runs (104 atoms): 495 to 572 s each on 32 vCPUs (AMD EPYC, Intel Xeon).", "first relaxation of a capacitor with the learned potential PET-MAD, 5 runs (128 to 152 atoms): 16 to 29 s each on 8 vCPUs (AMD EPYC).", "r²SCAN+rVV10 relaxation of a capacitor in VASP, with steps from PET-MAD, 9 runs (128 to 152 atoms): 1,134 to 3,572 s each on 32 vCPUs (AMD EPYC, Intel Xeon).", "search for a defect's site with the learned potential PET-MAD (152 atoms): 245 s on 32 vCPUs (Intel Xeon).", "r²SCAN+rVV10 single point of a capacitor in VASP, with Bader charges by critic2, 2 runs (152 atoms): 1,207 to 1,287 s each on 32 vCPUs (AMD EPYC, Intel Xeon).", "PBEsol, LDA, RPBE single points of a capacitor in VASP, 2 runs (152 atoms): 909 to 1,235 s each on 32 vCPUs (AMD EPYC, Intel Xeon).", "PBEsol single point of a capacitor in VASP, 2 runs (152 atoms): 941 to 1,285 s each on 32 vCPUs (AMD EPYC, Intel Xeon).", "r²SCAN+rVV10 single point of a capacitor with spin in VASP, 2 runs (152 atoms): 2,213 to 2,664 s each on 32 vCPUs (AMD EPYC, Intel Xeon).", "TASK single point of a capacitor in VASP (152 atoms): 976 s on 32 vCPUs (AMD EPYC).", "r²SCAN+rVV10 band edges and Berry phase of a crystal that repeats the film's middle in VASP (12 atoms): 92 s on 32 vCPUs (AMD EPYC)."]}